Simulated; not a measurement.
{"formula": "AuRhSe4", "space_group": "P2/m", "property": "plasma frequency and Fermi velocity", "method": {"name": "r²SCAN", "program": "The DFT code and BoltzTraP2 26.3.1", "known_error": "In our tests on 28 metals, its plasma frequencies missed the measured ones by 13% in the median and were mostly too high, most of all in the magnets Fe and FeSn, at 1.7 and 2.6 times the measured."}, "caution": "Some of these results are doubtful; see the notes after them.", "values": {"plasma_frequency_eV": null, "rms_fermi_velocity_1e5_m_per_s": null, "resistivity_times_mean_free_path_1e-16_ohm_m2": null}, "structure": {"cell": {"a": 4.911, "b": 3.721, "c": 7.247, "beta": 91.55}, "sites": [["Au", "1a", 0, 0, 0], ["Rh", "1f", 0, 0.5, 0.5], ["Se", "2m", 0.301, 0, 0.3974], ["Se", "2n", 0.2069, 0.5, 0.8181]], "relaxed_in": "r²SCAN", "starting_structure": "a guess, made by putting other elements into another crystal's structure, and relaxing or resizing it with learned potentials"}, "ground_state": {"method": "r²SCAN", "program": "dft", "energy_above_hull_meV_per_atom": 0, "magnetic_order": "none"}, "notes_on_the_results": {"notes": ["BoltzTraP2 interpolated the bands from 1121 irreducible k-points. The sums over the Fermi surface are at 300 K, without spin–orbit coupling. The plasma frequency is Drude's, unscreened. All electrons are taken to have one mean free path λ, which isn't calculated. Correlations that make electrons heavier are left out. The figures below failed a check, so they are only a guide, and aren't given as values.", "The plasma frequency is 0.24 eV along b, 0.22 at 16° from [10−1] and 0.12 at 5° from [101], with a root mean square of 0.20. The root-mean-square velocity is 1.91 × 10⁵ m/s. On their own k-mesh, these sums have 0.009 states per eV and atom at the Fermi level.", "The resistivity times λ is 1800 × 10⁻¹⁶ Ω m² along b, 2100 at 17° from [10−1] and 5600 at 5° from [101], with a harmonic mean of 2500. A product of over 999 isn't given as a value, since it is only rough, and the k-mesh's noise can make it far too low.", "With under 0.02 states per eV and atom at the Fermi level the sums are unsure, since the k-meshes may miss or misjudge such small pockets of carriers. The valence and conduction bands overlap by next to nothing, if at all, so the number of carriers depends strongly on the temperature.", "A plasma frequency under 0.2 eV may be mostly the k-mesh's noise.", "The remaining notes are on the crystal's structure and ground state.", "The ground state's bands, in r²SCAN, touch or overlap only slightly, and that functional can close a real gap."]}, "run_times": {"this_property": ["r²SCAN single point with band energies (6 atoms, 336 k-points, bands at 162 k-points): 22 s on 4 vCPUs (AMD EPYC).", "r²SCAN single point with band energies, 4 runs (6 atoms, 336 k-points): from 12 s (bands at 430 k-points) to 22 s (bands at 1,121 k-points) on 16 vCPUs (AMD EPYC), summing to 63 s.", "BoltzTraP2, band interpolation and Boltzmann transport, 3 runs (6 atoms, 2 bands): from 2 s (162 irreducible k-points) to 5 s (1,121 irreducible k-points) on 4 vCPUs (Intel Xeon), summing to 9 s.", "Together these used 19 vCPU-minutes."]}}